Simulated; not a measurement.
{"formula": "Hf4GaGe7", "space_group": "I-4m2", "property": "Bader charges", "method": {"name": "r²SCAN, with Bader's analysis of the density", "program": "our DFT code", "known_error": "In our tests on over 100 crystals, our DFT code's and VASP's mean charges of an element differed by 0.01 e in the median, and by about 0.3 e at most, in perchlorates, where our DFT code's match a calculation with all the electrons."}, "notes": ["Sites are numbered by element in the order of the structure's list, and are given only where an element's atoms differ by 0.05 e or more.", "A Bader charge is not an oxidation state: in a salt it's usually smaller, and in an alloy it also counts how the atoms share the space.", "Our own script averages the atoms' charges, and gives any maximum of the density on a bond between two like atoms of a non-metal or metalloid to those atoms.", "Electrons between the atoms, as in an electride, count as an atom's unless the density has a maximum there.", "The values leave out spin–orbit coupling."], "values": {"mean_charges_e": {"Hf": 1.48, "Ga": -0.23, "Ge": -0.81}, "charges_of_unlike_sites_e": {"Hf1": 1.51, "Hf2": 1.44, "Ge1": -0.76, "Ge2": -0.57, "Ge3": -0.6, "Ge4": -0.97, "Ge5": -0.9}, "mean_basin_volumes_Å3": {"Hf": 14.3, "Ga": 16.7, "Ge": 19.7}}, "structure": {"cell": {"a": 3.768, "c": 29.854}, "sites": [["Hf", "4e", 0, 0, 0.1779], ["Hf", "4f", 0, 0.5, 0.0735], ["Ga", "2a", 0, 0, 0], ["Ge", "2b", 0, 0, 0.5], ["Ge", "2c", 0, 0.5, 0.25], ["Ge", "2d", 0, 0.5, 0.75], ["Ge", "4e", 0, 0, 0.3463], ["Ge", "4f", 0, 0.5, 0.5928]], "relaxed_in": "r²SCAN", "starting_structure": "a guess, made by putting other elements into another crystal's structure, and relaxing or resizing it with learned potentials"}, "ground_state": {"method": "r²SCAN", "program": "our DFT code", "energy_above_hull_meV_per_atom": 0, "magnetic_order": "none"}, "run_times": {"this_property": ["Our DFT code, r²SCAN single point with Bader charges (12 atoms, 400 k-points): 58 s on 4 vCPUs (AMD EPYC)."]}}